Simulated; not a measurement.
{"formula": "TaRhPt2", "space_group": "Amm2", "property": "Bader charges", "method": {"name": "r²SCAN, with Bader's analysis of the density", "program": "our DFT code", "known_error": "In our tests on over 100 crystals, our DFT code's and VASP's mean charges of an element differed by 0.01 e in the median, and by about 0.3 e at most, in perchlorates, where our DFT code's match a calculation with all the electrons."}, "notes": ["Sites are numbered by element in the order of the structure's list, and are given only where an element's atoms differ by 0.05 e or more.", "A Bader charge is not an oxidation state: in a salt it's usually smaller, and in an alloy it also counts how the atoms share the space.", "Our own script averages the atoms' charges, and gives any maximum of the density on a bond between two like atoms of a non-metal or metalloid to those atoms.", "Electrons between the atoms, as in an electride, count as an atom's unless the density has a maximum there.", "The values leave out spin–orbit coupling."], "values": {"mean_charges_e": {"Ta": 1.77, "Rh": -0.37, "Pt": -0.7}, "charges_of_unlike_sites_e": {"Pt1": -0.75, "Pt2": -0.72, "Pt3": -0.67}, "mean_basin_volumes_Å3": {"Ta": 11.9, "Rh": 15.0, "Pt": 16.9}}, "structure": {"cell": {"a": 4.487, "b": 5.615, "c": 9.64}, "sites": [["Ta", "2a", 0, 0, 0], ["Ta", "2b", 0.5, 0, 0.329], ["Rh", "4d", 0, 0.2487, 0.7498], ["Pt", "2a", 0, 0, 0.4973], ["Pt", "2b", 0.5, 0, 0.8305], ["Pt", "4e", 0.5, 0.2485, 0.0831]], "relaxed_in": "r²SCAN", "starting_structure": "a guess, made by putting other elements into another crystal's structure, and relaxing or resizing it with learned potentials"}, "ground_state": {"method": "r²SCAN", "program": "our DFT code", "energy_above_hull_meV_per_atom": 19, "magnetic_order": "none"}, "notes_on_the_results": {"notes": ["The remaining notes are on the crystal's structure and ground state.", "The crystal lies 19 meV per atom above another structure of this formula, one from our own calculations in space group Cmcm."]}, "run_times": {"this_property": ["Our DFT code, r²SCAN single point with Bader charges (8 atoms, 756 k-points): 47 s on 4 vCPUs (AMD EPYC)."]}}